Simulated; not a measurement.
{"material": "Pm-3m Ca₃BiN(110) on P6₃/mmc LiNbO₂(0001)", "family": "junctions of semiconductors and insulators", "design": {"substrate": "LiNbO2", "film": "Ca3BiN", "fit": 1}, "method": "One abrupt interface between two stoichiometric slabs in vacuum, at 0 K, with the film strained to the substrate. Indices are on the axes of each space group's standard setting. Each crystal was relaxed beforehand in r²SCAN+rVV10 in VASP. The learned potential PET-MAD ranked its faces and endings, and with D3 chose the arrangement, and but for magnetic metals and some other magnets set the film's thinning and inner displacements and each slab's far face, which DFT holds as they are. r²SCAN+rVV10 in our DFT code (PAW, 480 eV, dipole correction) relaxed up to 6 Å on each side of the interface, and the same atoms of each slab alone, for up to three pairs of endings. The values are those of the pair with the highest work of separation less the cost of its two cuts, which is the potential's less what the bare slabs gain in DFT. Band edges are those of the unstrained bulk crystals in HSE06, plus any spin–orbit shift, lined up by the atoms' potentials in each slab's middle, and followed to the interface along any field there. The spin–orbit shifts of Ca₃BiN are HSE06's own, on that build. They're how far the whole zone's edges move, against the mean potential, when the coupling is turned on. The spin–orbit shifts of LiNbO₂ are from r²SCAN in VASP.", "check_against_measurements": {"summary": "The valence offsets were compared with published measurements on 103 pairs, whatever face was measured, and the conduction offsets on 40, many of them derived from measured gaps. They were 0.91 and 0.93 eV off (root mean square). Half of the valence offsets were within 0.38 eV, but 19 missed by over 1 eV, and the worst by 3.9 eV. Sorted afterwards, those with a face that is said to be made neutral by a partly filled plane, or with a warning of a field, did no better than predicting no change, and those with a gap of over 6 eV were about 1.2 eV off. The work and the dipole are unchecked. About a fifth of the library was added after this comparison: most of its magnets, ordered alloys and semimetals, every crystal of over 24 atoms, and those with Pr, Nd or a noble gas.", "properties": {"valence offset": {"bar": "missed, with a mean error in a change of 0.92 eV, against a bar of 0.35 and 1.76 for predicting no change", "least_change_taken_as_resolved": "0.95 eV"}, "conduction offset": {"bar": "missed, with a mean error in a change of 0.70 eV, against a bar of 0.35 and 1.42 for predicting no change", "least_change_taken_as_resolved": "0.95 eV"}}}, "warnings": ["Nothing tests how far the two crystals would react in time, or whether this interface could be grown. Other faces, endings or oxygen contents can give very different values."], "caution": "Some of these results are doubtful; see the notes after them.", "substrate": {"formula": "LiNbO2", "space_group": "P6_3/mmc", "lattice_lengths_A": [2.896, 2.896, 10.366], "face": "(0001)", "cells_in_the_ending": 2, "outer_planes_before_relaxing": "Li, O₂ at 1.3 Å, Nb₂ at 2.6 Å", "on_the_relaxed_bare_face": "each element's outermost atom lies at a depth of 0.0 Å for Li, 0.9 Å for O and 2.2 Å for Nb", "hse06_gap_eV": 2.36, "r2scan_rvv10_gap_without_spin_orbit_coupling_eV": 1.85, "spin_orbit_coupling_included": true, "bare_ionisation_energy_eV": 1.79, "bare_electron_affinity_eV": -0.57}, "film": {"formula": "Ca3BiN", "space_group": "Pm-3m", "lattice_lengths_A": [4.877, 4.877, 4.877], "face": "(110)", "cells_in_the_ending": 1, "outer_planes_before_relaxing": "Ca, CaBiN at 1.7 Å (the cut goes through a plane of Ca₂, and leaves it partly filled, with Ca)", "on_the_relaxed_bare_face": "each element's outermost atom lies at a depth of 0.0 Å for Ca, 1.3 Å for Bi and 1.4 Å for N", "note": "The lattice lengths are the unstrained crystal's, and the bare levels the strained film's.", "hse06_gap_eV": 0.6, "r2scan_rvv10_gap_without_spin_orbit_coupling_eV": 0.7, "spin_orbit_coupling_included": true, "bare_ionisation_energy_eV": 2.07, "bare_electron_affinity_eV": 1.46}, "fit": "2 cells of Ca₃BiN(110) on 10 of LiNbO₂(0001), with [001] along [01-10], in 72.6 Å² and 230 atoms; the film is strained by +5.0% and +2.9% in the plane and −1.3% along its normal", "values": {"valence_offset_eV": 1.01, "conduction_offset_eV": -0.75, "work_of_separation_J_per_m2": 1.0, "shortest_distance_across_A": 2.38, "interface_dipole_eV": 1.29, "alignment": "straddling (type I), with the lower conduction edge in Ca₃BiN and the higher valence edge in Ca₃BiN"}, "standard_errors": {}, "definitions": {"valence_offset_eV": "The film's valence edge less the substrate's.", "conduction_offset_eV": "The film's conduction edge less the substrate's.", "work_of_separation_J_per_m2": "The energy to part the interface into two relaxed slabs, with the film still strained.", "shortest_distance_across_A": "The shortest distance between an atom of the substrate and one of the film.", "interface_dipole_eV": "How far joining raises the film's levels against the substrate's, from where a common vacuum level puts them."}, "search": ["the learned potential PET-MAD, with D3's dispersion, relaxed 32 placings, and has a work of separation of 1.07 J/m² for this one", "LiNbO₂(0001) is made neutral by a partly filled outer plane, and ends, before relaxing and in 2 cells of its face, in Li, O₂ at 1.3 Å, Nb₂ at 2.6 Å", "Ca₃BiN ends, before relaxing and in one cell of its face, in Ca, CaBiN at 1.7 Å (the cut goes through a plane of Ca₂, and leaves it partly filled, with Ca)"], "other_endings": [], "bonding": "shortest distance across 2.38 Å (Ca–O, the film's atom first); contacts within 1.17 times their covalent radii and 0.7 Å of both atoms' shortest: Ca–O 6.9 per nm² at 2.38–2.78 Å, Bi–Li 4.1 per nm² at 2.68–2.98 Å, Ca–Li 8.3 per nm² at 2.83–3.10 Å", "structure": {"cell_A": [[-4.344, -2.508, 0.0], [7.24, -12.541, 0.0], [0.0, 0.0, 57.6]], "symbols": "Li O O Nb Nb O O Li Li O O Nb Nb O O Li Li O O Nb Nb O O Li Li O O Nb Nb O O Li Li O O Nb Nb O O Li Li O O Nb Nb O O Li Li O O Nb Nb O O Li Li O O Nb Nb O O Li Li O O Nb Nb O O Li Li O O Nb Nb O O Li Li O O Nb Nb O O Li Li O O Nb Nb O O Li Li O O Nb Nb O O Li Li O O Nb Nb O O Li Li O O Nb Nb O O Li Li O O Nb Nb O O Li Li O O Nb Nb O O Li Li O O Nb Nb O O Li Li O O Nb Nb O O Li Li O O Nb Nb O O Li Ca Ca Bi N Ca Ca Ca Bi N Ca Ca Ca Bi N Ca Ca Ca Bi N Ca Ca Ca Bi N Ca Ca Ca Bi N Ca Ca Ca Bi N Ca Ca Ca Bi N Ca Ca Ca Bi N Ca Ca Ca Bi N Ca Ca Ca Bi N Ca Ca Ca Bi N Ca Ca Ca Bi N Ca Ca Ca Bi N Ca", "substrate_atoms": 160, "positions_from_the_learned_potential_A": [[1.49, -12.52, 6.67], [4.37, -9.18, 7.5], [2.88, -11.72, 7.57], [2.89, -8.37, 8.82], [1.46, -10.86, 8.89], [4.33, -9.2, 10.16], [2.91, -11.7, 10.2], [5.79, -10.04, 11.44], [2.91, -10.03, 11.43], [2.9, -8.36, 12.7], [1.45, -10.87, 12.7], [4.34, -9.2, 14.02], [2.9, -11.7, 14.02], [2.9, -8.36, 15.35], [1.45, -10.87, 15.35], [1.45, -12.54, 16.62], [2.9, -10.03, 16.62], [4.34, -9.2, 17.88], [2.9, -11.7, 17.88], [2.9, -8.36, 19.21], [1.45, -10.87, 19.21], [4.34, -9.2, 20.53], [2.9, -11.7, 20.53], [5.78, -10.05, 21.79], [2.9, -10.03, 21.79], [2.9, -8.36, 23.08], [1.43, -10.88, 23.05], [4.35, -9.2, 24.4], [2.89, -11.71, 24.36], [2.88, -8.38, 25.7], [1.47, -10.9, 25.69], [2.8, -10.0, 26.69], [0.04, -10.01, 6.67], [2.93, -6.67, 7.5], [1.43, -9.21, 7.57], [1.44, -5.86, 8.82], [0.01, -8.36, 8.89], [2.88, -6.7, 10.16], [1.46, -9.19, 10.2], [4.34, -7.53, 11.44], [1.46, -7.52, 11.43], [1.45, -5.85, 12.7], [0.0, -8.36, 12.7], [2.9, -6.69, 14.02], [1.45, -9.2, 14.02], [1.45, -5.85, 15.35], [0.0, -8.36, 15.35], [4.34, -7.52, 16.62], [1.45, -7.52, 16.62], [2.9, -6.69, 17.88], [1.45, -9.2, 17.88], [1.45, -5.85, 19.21], [0.0, -8.36, 19.21], [2.9, -6.69, 20.53], [1.45, -9.2, 20.53], [4.33, -7.53, 21.8], [1.45, -7.52, 21.8], [1.46, -5.86, 23.07], [-0.01, -8.37, 23.06], [2.9, -6.68, 24.42], [1.43, -9.21, 24.37], [1.4, -5.84, 25.8], [0.01, -8.32, 25.71], [1.5, -7.67, 26.7], [-1.4, -7.5, 6.67], [1.48, -4.16, 7.5], [-0.02, -6.7, 7.57], [-0.01, -3.35, 8.82], [-1.44, -5.85, 8.89], [1.44, -4.19, 10.16], [0.02, -6.68, 10.2], [2.9, -5.02, 11.44], [0.01, -5.01, 11.43], [0.0, -3.34, 12.7], [-1.45, -5.85, 12.7], [1.45, -4.18, 14.02], [0.0, -6.69, 14.02], [0.0, -3.34, 15.35], [-1.45, -5.85, 15.35], [-1.45, -7.52, 16.62], [0.0, -5.02, 16.62], [1.45, -4.18, 17.88], [0.0, -6.69, 17.88], [0.0, -3.34, 19.21], [-1.45, -5.85, 19.21], [1.45, -4.18, 20.53], [0.0, -6.69, 20.53], [2.89, -5.03, 21.8], [0.01, -5.03, 21.78], [0.01, -3.35, 23.03], [-1.45, -5.88, 23.02], [1.44, -4.18, 24.36], [-0.0, -6.69, 24.37], [-0.02, -3.35, 25.64], [-1.46, -5.84, 25.66], [-0.23, -4.87, 26.66], [-2.85, -4.99, 6.67], [0.03, -1.66, 7.5], [-1.47, -4.19, 7.57], [-1.46, -0.84, 8.82], [-2.88, -3.34, 8.89], [-0.01, -1.68, 10.16], [-1.43, -4.17, 10.2], [1.45, -2.51, 11.44], [-1.44, -2.5, 11.43], [-1.45, -0.84, 12.7], [-2.9, -3.34, 12.7], [0.0, -1.67, 14.02], [-1.45, -4.18, 14.02], [-1.45, -0.84, 15.35], [-2.9, -3.34, 15.35], [1.45, -2.51, 16.62], [-1.45, -2.51, 16.62], [0.0, -1.67, 17.88], [-1.45, -4.18, 17.88], [-1.45, -0.84, 19.21], [-2.9, -3.34, 19.21], [0.0, -1.67, 20.53], [-1.45, -4.18, 20.53], [1.44, -2.52, 21.78], [-1.44, -2.5, 21.78], [5.79, -13.36, 23.05], [-2.92, -3.35, 23.01], [0.01, -1.66, 24.38], [-1.47, -4.18, 24.31], [-1.48, -0.87, 25.7], [-2.86, -3.34, 25.61], [-1.43, -2.6, 26.79], [-4.3, -2.49, 6.67], [5.82, -11.69, 7.5], [-2.92, -1.68, 7.57], [4.33, -10.88, 8.82], [2.91, -13.37, 8.89], [5.78, -11.71, 10.16], [-2.88, -1.66, 10.2], [0.0, -0.01, 11.44], [4.36, -12.54, 11.43], [4.34, -10.87, 12.7], [2.9, -13.38, 12.7], [5.79, -11.7, 14.02], [4.34, -14.21, 14.02], [4.34, -10.87, 15.35], [2.9, -13.38, 15.35], [0.0, 0.0, 16.62], [4.34, -12.54, 16.62], [5.79, -11.7, 17.88], [4.34, -14.21, 17.88], [4.34, -10.87, 19.21], [2.9, -13.38, 19.21], [5.79, -11.7, 20.53], [4.34, -14.21, 20.53], [-0.01, -0.0, 21.79], [4.34, -12.54, 21.79], [4.35, -10.86, 23.06], [2.88, -13.38, 23.04], [5.8, -11.71, 24.38], [-2.91, -1.68, 24.34], [4.34, -10.89, 25.76], [2.9, -13.36, 25.71], [4.36, -12.61, 26.57], [2.09, -4.05, 50.93], [0.93, -7.04, 49.56], [2.74, -10.19, 49.65], [2.95, -5.55, 49.56], [4.02, -7.38, 48.16], [2.18, -4.2, 47.77], [2.66, -10.05, 46.24], [0.9, -7.01, 46.21], [4.85, -8.83, 46.22], [2.13, -4.12, 44.55], [3.94, -7.26, 44.55], [0.87, -6.94, 42.85], [2.68, -10.08, 42.85], [3.04, -5.69, 42.85], [3.94, -7.26, 41.15], [2.13, -4.12, 41.15], [2.68, -10.08, 39.45], [0.87, -6.94, 39.45], [4.85, -8.83, 39.45], [2.13, -4.12, 37.75], [3.94, -7.26, 37.75], [0.87, -6.94, 36.05], [2.68, -10.08, 36.05], [3.04, -5.69, 36.05], [3.94, -7.26, 34.35], [2.13, -4.12, 34.35], [2.68, -10.07, 32.7], [0.88, -6.98, 32.78], [4.86, -8.84, 32.69], [2.16, -4.18, 31.03], [4.05, -7.44, 30.77], [0.92, -7.04, 29.67], [2.79, -10.21, 29.37], [3.03, -5.73, 29.46], [2.43, -4.59, 27.63], [5.71, -10.32, 50.93], [4.55, -13.31, 49.56], [-0.88, -3.92, 49.65], [6.57, -11.82, 49.56], [0.4, -1.11, 48.16], [5.8, -10.47, 47.77], [-0.96, -3.78, 46.24], [4.52, -13.28, 46.21], [1.23, -2.56, 46.22], [5.75, -10.39, 44.55], [0.32, -0.99, 44.55], [4.49, -13.21, 42.85], [-0.94, -3.81, 42.85], [6.66, -11.96, 42.85], [0.32, -0.99, 41.15], [5.75, -10.39, 41.15], [-0.94, -3.81, 39.45], [4.49, -13.21, 39.45], [1.23, -2.55, 39.45], [5.75, -10.39, 37.75], [0.32, -0.99, 37.75], [4.49, -13.21, 36.05], [-0.94, -3.81, 36.05], [6.66, -11.96, 36.05], [0.32, -0.99, 34.35], [5.75, -10.39, 34.35], [-0.95, -3.79, 32.64], [4.51, -13.27, 32.71], [1.23, -2.55, 32.63], [5.79, -10.44, 31.06], [0.41, -1.13, 30.67], [4.52, -13.21, 29.54], [-0.79, -4.05, 29.26], [6.56, -11.84, 29.3], [5.83, -10.3, 27.67]], "relaxed_positions_A": [[1.49, -12.52, 6.67], [4.37, -9.18, 7.5], [2.88, -11.72, 7.57], [2.89, -8.37, 8.82], [1.46, -10.86, 8.89], [4.33, -9.2, 10.16], [2.91, -11.7, 10.2], [5.79, -10.04, 11.44], [2.91, -10.03, 11.43], [2.9, -8.36, 12.7], [1.45, -10.87, 12.7], [4.34, -9.2, 14.02], [2.9, -11.7, 14.02], [2.9, -8.36, 15.35], [1.45, -10.87, 15.35], [1.45, -12.54, 16.62], [2.9, -10.03, 16.62], [4.34, -9.2, 17.88], [2.9, -11.7, 17.88], [2.9, -8.36, 19.21], [1.45, -10.87, 19.21], [4.34, -9.2, 20.53], [2.9, -11.7, 20.53], [5.79, -10.04, 21.81], [2.9, -10.03, 21.81], [2.9, -8.35, 23.1], [1.43, -10.87, 23.08], [4.35, -9.19, 24.43], [2.89, -11.7, 24.39], [2.87, -8.39, 25.72], [1.47, -10.89, 25.71], [2.81, -9.99, 26.75], [0.04, -10.01, 6.67], [2.93, -6.67, 7.5], [1.43, -9.21, 7.57], [1.44, -5.86, 8.82], [0.01, -8.36, 8.89], [2.88, -6.7, 10.16], [1.46, -9.19, 10.2], [4.34, -7.53, 11.44], [1.46, -7.52, 11.43], [1.45, -5.85, 12.7], [0.0, -8.36, 12.7], [2.9, -6.69, 14.02], [1.45, -9.2, 14.02], [1.45, -5.85, 15.35], [0.0, -8.36, 15.35], [4.34, -7.52, 16.62], [1.45, -7.52, 16.62], [2.9, -6.69, 17.88], [1.45, -9.2, 17.88], [1.45, -5.85, 19.21], [0.0, -8.36, 19.21], [2.9, -6.69, 20.53], [1.45, -9.2, 20.53], [4.33, -7.53, 21.81], [1.46, -7.52, 21.81], [1.46, -5.86, 23.09], [-0.01, -8.36, 23.08], [2.9, -6.68, 24.44], [1.43, -9.2, 24.4], [1.41, -5.84, 25.82], [0.01, -8.32, 25.72], [1.49, -7.65, 26.73], [-1.4, -7.5, 6.67], [1.48, -4.16, 7.5], [-0.02, -6.7, 7.57], [-0.01, -3.35, 8.82], [-1.44, -5.85, 8.89], [1.44, -4.19, 10.16], [0.02, -6.68, 10.2], [2.9, -5.02, 11.44], [0.01, -5.01, 11.43], [0.0, -3.34, 12.7], [-1.45, -5.85, 12.7], [1.45, -4.18, 14.02], [0.0, -6.69, 14.02], [0.0, -3.34, 15.35], [-1.45, -5.85, 15.35], [-1.45, -7.52, 16.62], [0.0, -5.02, 16.62], [1.45, -4.18, 17.88], [0.0, -6.69, 17.88], [0.0, -3.34, 19.21], [-1.45, -5.85, 19.21], [1.45, -4.18, 20.53], [0.0, -6.69, 20.53], [2.89, -5.02, 21.81], [0.0, -5.02, 21.8], [0.0, -3.34, 23.05], [-1.45, -5.87, 23.05], [1.44, -4.17, 24.39], [-0.01, -6.69, 24.39], [-0.03, -3.35, 25.67], [-1.45, -5.84, 25.69], [-0.22, -4.88, 26.69], [-2.85, -4.99, 6.67], [0.03, -1.66, 7.5], [-1.47, -4.19, 7.57], [-1.46, -0.84, 8.82], [-2.88, -3.34, 8.89], [-0.01, -1.68, 10.16], [-1.43, -4.17, 10.2], [1.45, -2.51, 11.44], [-1.44, -2.5, 11.43], [-1.45, -0.84, 12.7], [-2.9, -3.34, 12.7], [0.0, -1.67, 14.02], [-1.45, -4.18, 14.02], [-1.45, -0.84, 15.35], [-2.9, -3.34, 15.35], [1.45, -2.51, 16.62], [-1.45, -2.51, 16.62], [0.0, -1.67, 17.88], [-1.45, -4.18, 17.88], [-1.45, -0.84, 19.21], [-2.9, -3.34, 19.21], [0.0, -1.67, 20.53], [-1.45, -4.18, 20.53], [1.44, -2.51, 21.79], [-1.44, -2.5, 21.79], [5.79, -13.37, 23.07], [-2.92, -3.34, 23.04], [0.0, -1.67, 24.4], [-1.47, -4.18, 24.34], [-1.48, -0.87, 25.71], [-2.86, -3.33, 25.63], [-1.43, -2.58, 26.83], [-4.3, -2.49, 6.67], [5.82, -11.69, 7.5], [-2.92, -1.68, 7.57], [4.33, -10.88, 8.82], [2.91, -13.37, 8.89], [5.78, -11.71, 10.16], [-2.88, -1.66, 10.2], [0.0, -0.01, 11.44], [4.36, -12.54, 11.43], [4.34, -10.87, 12.7], [2.9, -13.38, 12.7], [5.79, -11.7, 14.02], [4.34, -14.21, 14.02], [4.34, -10.87, 15.35], [2.9, -13.38, 15.35], [0.0, 0.0, 16.62], [4.34, -12.54, 16.62], [5.79, -11.7, 17.88], [4.34, -14.21, 17.88], [4.34, -10.87, 19.21], [2.9, -13.38, 19.21], [5.79, -11.7, 20.53], [4.34, -14.21, 20.53], [-0.01, -0.0, 21.8], [4.35, -12.54, 21.8], [4.35, -10.86, 23.09], [2.88, -13.37, 23.06], [5.8, -11.71, 24.41], [-2.91, -1.68, 24.37], [4.34, -10.89, 25.78], [2.9, -13.35, 25.73], [4.36, -12.62, 26.6], [2.12, -4.07, 50.99], [0.96, -7.06, 49.61], [2.77, -10.21, 49.7], [2.98, -5.57, 49.62], [4.05, -7.4, 48.21], [2.21, -4.22, 47.82], [2.69, -10.07, 46.29], [0.93, -7.03, 46.27], [4.88, -8.84, 46.27], [2.16, -4.14, 44.61], [3.97, -7.28, 44.61], [0.9, -6.96, 42.9], [2.71, -10.1, 42.9], [3.07, -5.71, 42.9], [3.97, -7.28, 41.2], [2.16, -4.14, 41.2], [2.71, -10.1, 39.5], [0.9, -6.96, 39.5], [4.88, -8.84, 39.5], [2.16, -4.14, 37.8], [3.97, -7.28, 37.8], [0.9, -6.96, 36.1], [2.71, -10.1, 36.1], [3.07, -5.71, 36.1], [3.97, -7.28, 34.4], [2.16, -4.14, 34.4], [2.7, -10.08, 32.74], [0.91, -7.0, 32.82], [4.89, -8.86, 32.72], [2.17, -4.17, 31.07], [4.07, -7.45, 30.79], [0.92, -7.02, 29.71], [2.81, -10.25, 29.42], [3.05, -5.72, 29.49], [2.42, -4.57, 27.66], [5.74, -10.34, 50.99], [4.58, -13.33, 49.61], [-0.85, -3.94, 49.7], [6.6, -11.84, 49.62], [0.43, -1.13, 48.21], [5.83, -10.49, 47.82], [-0.93, -3.8, 46.29], [4.55, -13.3, 46.27], [1.26, -2.57, 46.27], [5.78, -10.41, 44.61], [0.35, -1.01, 44.61], [4.52, -13.23, 42.9], [-0.91, -3.83, 42.9], [6.69, -11.98, 42.9], [0.35, -1.01, 41.2], [5.78, -10.41, 41.2], [-0.91, -3.83, 39.5], [4.52, -13.23, 39.5], [1.26, -2.57, 39.5], [5.78, -10.41, 37.8], [0.35, -1.01, 37.8], [4.52, -13.23, 36.1], [-0.91, -3.83, 36.1], [6.69, -11.98, 36.1], [0.35, -1.01, 34.4], [5.78, -10.41, 34.4], [-0.93, -3.8, 32.69], [4.55, -13.29, 32.75], [1.25, -2.57, 32.67], [5.8, -10.44, 31.1], [0.43, -1.13, 30.71], [4.51, -13.19, 29.59], [-0.77, -4.08, 29.31], [6.58, -11.83, 29.35], [5.85, -10.32, 27.69]], "largest_force_eV_per_A": 0.071}, "notes_on_the_results": {"warnings": ["Alone, the slab of LiNbO₂ has states deep in its gap, as a face that isn't fully reconstructed does. Its bare levels, the dipole and the work may therefore be far from a real surface's, and so may the line-up where the crystals hardly bond.", "In the slab of Ca₃BiN, the elements' potentials have shifted from the bulk's by amounts that differ by 0.31 eV, and their mean places its edges.", "Ca₃BiN's bare levels, and so the dipole, are those of its partly filled plane, and may be far from a real surface's. So may the line-up, where the crystals hardly bond.", "The comparison with measurements had no search of the whole zone, and took every spin–orbit shift from r²SCAN, so it doesn't test how the edges of Ca₃BiN are found here."]}, "run_times": ["structure search with the learned potential PET-MAD and D3 (230 atoms): 250 s on 16 vCPUs (AMD EPYC).", "r²SCAN+rVV10 potentials and edges of a bulk crystal in our DFT code, 2 runs (5 to 8 atoms): 5 to 8 s each on 16 vCPUs (AMD EPYC).", "HSE06 band edges of a bulk crystal in our DFT code, 2 runs (5 to 8 atoms): 5 to 7 s each on 16 vCPUs (AMD EPYC).", "r²SCAN+rVV10 relaxation of a slab in our DFT code, 2 runs (160 to 230 atoms): 409 to 4,142 s each on 16 vCPUs (AMD EPYC).", "r²SCAN+rVV10 single point of a slab in our DFT code, 2 runs (160 to 230 atoms): 247 to 1,196 s each on 16 vCPUs (AMD EPYC).", "r²SCAN+rVV10 relaxation of a slab in our DFT code (70 atoms): 78 s on 16 vCPUs (AMD EPYC).", "r²SCAN+rVV10 single point of a slab in our DFT code (70 atoms): 129 s on 16 vCPUs (Intel Xeon).", "HSE06 band edges of LiNbO₂, at listed points and over the zone, in our DFT code (8 atoms): 10 s on 16 vCPUs (Intel Xeon).", "HSE06 band edges of Ca₃BiN, at listed points and over the zone, in our DFT code (5 atoms): 8 s on 16 vCPUs (AMD EPYC).", "HSE06 band edges of Ca₃BiN over the zone, without and with spin–orbit coupling, each started from r²SCAN, in our DFT code (5 atoms): 58 s on 16 vCPUs (Intel Xeon)."]}